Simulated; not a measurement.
{"material": "Pm-3m ScF₃(100) on Fm-3m CoO(100)", "family": "junctions of semiconductors and insulators", "design": {"substrate": "CoO", "film": "ScF3", "fit": 1}, "method": "One abrupt interface between two stoichiometric slabs in vacuum, at 0 K, with the film strained to the substrate. Indices are on the axes of each space group's standard setting. Each crystal was relaxed beforehand in r²SCAN+rVV10 in VASP. The learned potential PET-MAD ranked its faces and endings, and with D3 chose the arrangement, and but for magnetic metals and some other magnets set the film's thinning and inner displacements and each slab's far face, which DFT holds as they are. r²SCAN+rVV10 in our DFT code (PAW, 480 eV, dipole correction) relaxed up to 6 Å on each side of the interface, and the same atoms of each slab alone, for up to three pairs of endings. The values are those of the pair with the highest work of separation less the cost of its two cuts, which is the potential's less what the bare slabs gain in DFT. Band edges are those of the unstrained bulk crystals in HSE06, plus any spin–orbit shift from r²SCAN in VASP, lined up by the atoms' potentials in each slab's middle, and followed to the interface along any field there.", "check_against_measurements": {"summary": "The valence offsets were compared with published measurements on 103 pairs, whatever face was measured, and the conduction offsets on 40, many of them derived from measured gaps. They were 0.91 and 0.93 eV off (root mean square). Half of the valence offsets were within 0.38 eV, but 19 missed by over 1 eV, and the worst by 3.9 eV. Sorted afterwards, those with a face that is said to be made neutral by a partly filled plane, or with a warning of a field, did no better than predicting no change, and those with a gap of over 6 eV were about 1.2 eV off. The work and the dipole are unchecked. About a fifth of the library was added after this comparison: most of its magnets, ordered alloys and semimetals, every crystal of over 24 atoms, and those with Pr, Nd or a noble gas.", "properties": {"valence offset": {"bar": "missed, with a mean error in a change of 0.92 eV, against a bar of 0.35 and 1.76 for predicting no change", "least_change_taken_as_resolved": "0.95 eV"}, "conduction offset": {"bar": "missed, with a mean error in a change of 0.70 eV, against a bar of 0.35 and 1.42 for predicting no change", "least_change_taken_as_resolved": "0.95 eV"}}}, "known_limit": "Our DFT code often warns that a k-mesh, which is shifted off Γ, lacks the crystal's symmetry. For 107 bulk crystals with that warning, the HSE06 gaps were within 0.1 eV of VASP's. Its effect on the slabs is untested.", "warnings": ["HSE06 can miss a magnet's gap by over 1 eV. It makes those of iron(III)'s and chromium(III)'s oxides too wide, and those of manganese(II)'s compounds too narrow.", "Nothing tests how far the two crystals would react in time, or whether this interface could be grown. Other faces, endings or oxygen contents can give very different values."], "caution": "Some of these results are doubtful; see the notes after them.", "substrate": {"formula": "CoO", "space_group": "Fm-3m", "lattice_lengths_A": [4.215, 4.215, 4.215], "face": "(100)", "cells_in_the_ending": 1, "outer_planes_before_relaxing": "Co₂O₂, Co₂O₂ at 2.1 Å", "on_the_relaxed_bare_face": "each element's outermost atom lies at a depth of 0.0 Å for O and 0.0 Å for Co", "space_group_note": "The group is that without the spins. The cell was relaxed in a magnetic order of lower symmetry.", "hse06_gap_eV": 3.61, "r2scan_rvv10_gap_without_spin_orbit_coupling_eV": 0.82, "spin_orbit_coupling_included": false, "bare_ionisation_energy_eV": 5.27, "bare_electron_affinity_eV": 1.66}, "film": {"formula": "ScF3", "space_group": "Pm-3m", "lattice_lengths_A": [4.032, 4.032, 4.032], "face": "(100)", "cells_in_the_ending": 2, "outer_planes_before_relaxing": "F, Sc₂F₄ at 2.0 Å", "on_the_relaxed_bare_face": "each element's outermost atom lies at a depth of 0.0 Å for F and 1.8 Å for Sc", "note": "The lattice lengths are the unstrained crystal's, and the bare levels the strained film's.", "hse06_gap_eV": 8.79, "r2scan_rvv10_gap_without_spin_orbit_coupling_eV": 6.98, "spin_orbit_coupling_included": false, "bare_ionisation_energy_eV": 11.61, "bare_electron_affinity_eV": 2.82}, "fit": "2 cells of ScF₃(100) on 2 of CoO(100), with [01-1] along [01-1], in 35.5 Å² and 128 atoms; the film is strained by +4.6% and +4.5% in the plane and −0.9% along its normal", "values": {"valence_offset_eV": -6.02, "conduction_offset_eV": -0.84, "work_of_separation_J_per_m2": 0.34, "shortest_distance_across_A": 2.06, "interface_dipole_eV": 0.32, "alignment": "staggered (type II), with the lower conduction edge in ScF₃ and the higher valence edge in CoO"}, "standard_errors": {}, "definitions": {"valence_offset_eV": "The film's valence edge less the substrate's.", "conduction_offset_eV": "The film's conduction edge less the substrate's.", "work_of_separation_J_per_m2": "The energy to part the interface into two relaxed slabs, with the film still strained.", "shortest_distance_across_A": "The shortest distance between an atom of the substrate and one of the film.", "interface_dipole_eV": "How far joining raises the film's levels against the substrate's, from where a common vacuum level puts them."}, "search": ["the learned potential PET-MAD, with D3's dispersion, relaxed 32 placings, and has a work of separation of 0.65 J/m² for this one", "CoO ends, before relaxing and in one cell of its face, in Co₂O₂, Co₂O₂ at 2.1 Å", "ScF₃(100) is made neutral by a partly filled outer plane, and ends, before relaxing and in 2 cells of its face, in F, Sc₂F₄ at 2.0 Å", "the potential has no spin, and was given Mg in place of Co"], "other_endings": [], "bonding": "shortest distance across 2.06 Å (F–Co, the film's atom first); contacts within 1.17 times their covalent radii and 0.7 Å of both atoms' shortest: F–Co 2.8 per nm² at 2.06 Å", "magnetism": ["bulk CoO is antiferromagnetic, with 2.6 µB on Co, which came lowest from 3 collinear starts in VASP's r²SCAN before it was relaxed; longer and non-collinear orders weren't tried, and the real crystal's may differ", "in our DFT code's spheres, which differ from VASP's, its magnetic atoms nearest the interface have 2.4 to 2.5 µB on Co, against 2.5 µB on Co at the bare face; inside the slab they have 2.5 µB on Co", "CoO's cells are counted as magnetic ones, and its slab's moments needn't cancel", "with spins started as in the bulk, the joined cell has 0.0 µB, and its parts 0.0"], "moments_of_the_structures_atoms_bohr_magnetons": [2.48, 0.04, -2.48, -0.04, 2.5, -0.02, -2.5, 0.02, 2.48, 0.0, -2.48, -0.0, 2.49, -0.0, -2.49, 0.0, 2.5, 0.0, -2.5, -0.0, 2.5, -0.0, -2.5, 0.0, 2.5, -0.0, -2.5, 0.0, 2.5, -0.0, -2.5, 0.0, 2.49, -0.0, -2.49, 0.0, 2.5, 0.02, -2.49, -0.02, 2.48, -0.04, -2.52, 0.05, 2.48, 0.04, -2.48, -0.04, 2.5, -0.02, -2.5, 0.02, 2.48, 0.0, -2.48, -0.0, 2.49, -0.0, -2.49, 0.0, 2.5, 0.0, -2.5, -0.0, 2.5, -0.0, -2.5, 0.0, 2.5, -0.0, -2.5, 0.0, 2.5, -0.0, -2.5, 0.0, 2.5, -0.0, -2.49, 0.0, 2.5, 0.02, -2.5, -0.0, 2.45, -0.03, -2.47, 0.04, 0.0, 0.0, 0.0, 0.0, -0.0, -0.0, 0.0, 0.0, 0.0, -0.0, 0.0, -0.0, -0.0, 0.0, 0.0, 0.0, 0.0, -0.0, 0.0, 0.0, -0.0, 0.0, 0.0, 0.0, -0.0, -0.0, 0.0, 0.0, -0.0, 0.0, 0.0, -0.0, -0.0, -0.0, 0.0, 0.0, -0.0, 0.0, -0.0, -0.02], "structure": {"cell_A": [[0.0, 5.957, 0.0], [-5.965, 0.0, 0.0], [0.0, 0.0, 57.6]], "symbols": "Co O Co O Co O Co O Co O Co O Co O Co O Co O Co O Co O Co O Co O Co O Co O Co O Co O Co O Co O Co O Co O Co O Co O Co O Co O Co O Co O Co O Co O Co O Co O Co O Co O Co O Co O Co O Co O Co O Co O Co O Co O Co O Co O Co O F Sc F F Sc F F F F Sc F F Sc F F F F Sc F F Sc F F F F Sc F F Sc F F F F Sc F F Sc F F F", "substrate_atoms": 88, "positions_from_the_learned_potential_A": [[-0.0, 2.95, 7.31], [-1.49, 4.44, 7.3], [-0.0, 5.93, 7.32], [-1.49, 1.46, 7.3], [-1.49, 4.44, 9.4], [-0.0, 5.93, 9.41], [-1.49, 1.46, 9.4], [-0.0, 2.95, 9.41], [-0.0, 5.93, 11.48], [-1.49, 1.46, 11.5], [-0.0, 2.95, 11.48], [-1.49, 4.44, 11.5], [-1.49, 1.46, 13.58], [-0.0, 2.95, 13.58], [-1.49, 4.44, 13.58], [-0.0, 5.93, 13.58], [-0.0, 2.96, 15.68], [-1.49, 4.45, 15.68], [-0.0, 5.93, 15.68], [-1.49, 1.47, 15.68], [-1.49, 4.45, 17.79], [-0.0, 5.94, 17.79], [-1.49, 1.47, 17.79], [-0.0, 2.96, 17.79], [0.0, 5.94, 19.9], [-1.49, 1.47, 19.9], [-0.0, 2.96, 19.9], [-1.49, 4.45, 19.9], [-1.49, 1.48, 22.01], [-0.0, 2.97, 22.01], [-1.49, 4.46, 22.01], [0.0, 5.95, 22.01], [-5.96, 2.97, 24.11], [-1.49, 4.46, 24.07], [-5.96, 5.95, 24.11], [-1.49, 1.48, 24.07], [-1.5, 4.45, 26.2], [-5.96, 5.95, 26.14], [-1.5, 1.49, 26.2], [-5.96, 2.97, 26.16], [-2.97, 5.95, 28.26], [-1.47, 1.46, 28.24], [-2.97, 2.97, 28.4], [-1.47, 4.47, 28.24], [-2.99, 2.95, 7.31], [-4.48, 4.44, 7.3], [-2.99, 5.93, 7.32], [-4.48, 1.46, 7.3], [-4.48, 4.44, 9.4], [-2.98, 5.93, 9.41], [-4.48, 1.46, 9.4], [-2.98, 2.95, 9.41], [-2.98, 5.93, 11.48], [-4.47, 1.46, 11.5], [-2.98, 2.95, 11.48], [-4.47, 4.44, 11.5], [-4.47, 1.46, 13.58], [-2.98, 2.95, 13.58], [-4.47, 4.44, 13.58], [-2.98, 5.93, 13.58], [-2.98, 2.96, 15.68], [-4.47, 4.45, 15.68], [-2.98, 5.93, 15.68], [-4.47, 1.47, 15.68], [-4.47, 4.45, 17.79], [-2.98, 5.94, 17.79], [-4.47, 1.47, 17.79], [-2.98, 2.96, 17.79], [-2.98, 5.94, 19.9], [-4.47, 1.47, 19.9], [-2.98, 2.96, 19.9], [-4.47, 4.45, 19.9], [-4.47, 1.48, 22.01], [-2.98, 2.97, 22.01], [-4.47, 4.46, 22.01], [-2.98, 5.95, 22.01], [-2.98, 2.97, 24.11], [-4.47, 4.46, 24.07], [-2.98, 5.95, 24.11], [-4.47, 1.48, 24.07], [-4.46, 4.45, 26.2], [-2.98, 5.95, 26.15], [-4.46, 1.49, 26.2], [-2.98, 2.97, 26.16], [-0.01, 5.95, 28.21], [-4.49, 1.46, 28.29], [-0.0, 2.97, 28.27], [-4.49, 4.47, 28.28], [-5.5, 0.01, 50.3], [-5.52, 5.95, 48.48], [-1.1, 1.53, 48.43], [-1.1, 4.42, 48.43], [-2.54, 2.97, 48.27], [-3.98, 4.41, 48.42], [-3.98, 1.54, 48.41], [-5.52, 0.0, 46.35], [-2.53, 2.98, 46.34], [-5.52, 5.96, 44.35], [-1.04, 1.49, 44.35], [-1.04, 4.47, 44.35], [-2.53, 2.98, 44.35], [-4.02, 4.47, 44.35], [-4.02, 1.49, 44.35], [-5.52, 5.96, 42.35], [-2.53, 2.98, 42.35], [-5.52, 5.96, 40.35], [-1.04, 1.49, 40.35], [-1.04, 4.47, 40.35], [-2.53, 2.98, 40.35], [-4.02, 4.47, 40.35], [-4.02, 1.49, 40.35], [-5.52, 5.96, 38.35], [-2.53, 2.98, 38.35], [-5.52, 5.96, 36.36], [-1.04, 1.49, 36.36], [-1.04, 4.47, 36.36], [-2.53, 2.98, 36.36], [-4.02, 4.47, 36.36], [-4.02, 1.49, 36.36], [-5.57, 5.95, 34.31], [-2.51, 2.98, 34.28], [-5.47, 0.0, 32.41], [-0.96, 1.46, 32.16], [-0.97, 4.5, 32.16], [-2.49, 2.98, 32.27], [-4.03, 4.52, 32.28], [-4.03, 1.43, 32.28], [-2.75, 2.97, 30.39]], "relaxed_positions_A": [[-0.0, 2.95, 7.31], [-1.49, 4.44, 7.3], [-0.0, 5.93, 7.32], [-1.49, 1.46, 7.3], [-1.49, 4.44, 9.4], [-0.0, 5.93, 9.41], [-1.49, 1.46, 9.4], [-0.0, 2.95, 9.41], [-0.0, 5.93, 11.48], [-1.49, 1.46, 11.5], [-0.0, 2.95, 11.48], [-1.49, 4.44, 11.5], [-1.49, 1.46, 13.58], [0.0, 2.95, 13.58], [-1.49, 4.44, 13.58], [0.0, 5.93, 13.58], [0.0, 2.96, 15.68], [-1.49, 4.45, 15.68], [0.0, 5.93, 15.68], [-1.49, 1.47, 15.68], [-1.49, 4.45, 17.79], [0.0, 5.94, 17.79], [-1.49, 1.47, 17.79], [0.0, 2.96, 17.79], [0.0, 5.94, 19.9], [-1.49, 1.47, 19.9], [0.0, 2.96, 19.9], [-1.49, 4.45, 19.9], [-1.49, 1.48, 22.01], [0.0, 2.97, 22.01], [-1.49, 4.46, 22.01], [0.0, 5.95, 22.01], [-5.96, 2.96, 24.11], [-1.49, 4.45, 24.11], [-5.96, 5.94, 24.1], [-1.49, 1.48, 24.1], [-1.49, 4.45, 26.22], [-5.95, 5.93, 26.17], [-1.49, 1.47, 26.22], [-5.96, 2.95, 26.2], [-2.97, 5.96, 28.3], [-1.46, 1.47, 28.29], [-2.96, 2.97, 28.35], [-1.46, 4.5, 28.29], [-2.99, 2.95, 7.31], [-4.48, 4.44, 7.3], [-2.99, 5.93, 7.32], [-4.48, 1.46, 7.3], [-4.48, 4.44, 9.4], [-2.98, 5.93, 9.41], [-4.48, 1.46, 9.4], [-2.98, 2.95, 9.41], [-2.98, 5.93, 11.48], [-4.47, 1.46, 11.5], [-2.98, 2.95, 11.48], [-4.47, 4.44, 11.5], [-4.47, 1.46, 13.58], [-2.98, 2.95, 13.58], [-4.47, 4.44, 13.58], [-2.98, 5.93, 13.58], [-2.98, 2.96, 15.68], [-4.47, 4.45, 15.68], [-2.98, 5.93, 15.68], [-4.47, 1.47, 15.68], [-4.47, 4.45, 17.79], [-2.98, 5.94, 17.79], [-4.47, 1.47, 17.79], [-2.98, 2.96, 17.79], [-2.98, 5.94, 19.9], [-4.47, 1.47, 19.9], [-2.98, 2.96, 19.9], [-4.47, 4.45, 19.9], [-4.47, 1.48, 22.01], [-2.98, 2.97, 22.01], [-4.47, 4.46, 22.01], [-2.98, 5.95, 22.01], [-2.98, 2.96, 24.12], [-4.47, 4.45, 24.1], [-2.98, 5.94, 24.11], [-4.47, 1.48, 24.1], [-4.47, 4.45, 26.23], [-2.98, 5.94, 26.2], [-4.47, 1.47, 26.23], [-2.99, 2.96, 26.23], [0.0, 5.99, 28.27], [-4.48, 1.47, 28.33], [0.01, 3.01, 28.3], [-4.48, 4.48, 28.32], [-5.52, 0.01, 50.24], [-5.54, 5.95, 48.42], [-1.12, 1.53, 48.37], [-1.11, 4.42, 48.37], [-2.55, 2.98, 48.21], [-3.99, 4.41, 48.36], [-3.99, 1.54, 48.35], [-5.53, 0.0, 46.29], [-2.55, 2.98, 46.28], [-5.53, 5.96, 44.29], [-1.06, 1.49, 44.29], [-1.06, 4.47, 44.29], [-2.55, 2.98, 44.29], [-4.04, 4.47, 44.29], [-4.04, 1.49, 44.29], [-5.53, 5.96, 42.29], [-2.55, 2.98, 42.29], [-5.53, 5.96, 40.29], [-1.06, 1.49, 40.29], [-1.06, 4.47, 40.29], [-2.55, 2.98, 40.29], [-4.04, 4.47, 40.29], [-4.04, 1.49, 40.29], [-5.53, 5.96, 38.3], [-2.55, 2.98, 38.3], [-5.53, 5.96, 36.3], [-1.06, 1.49, 36.3], [-1.06, 4.47, 36.3], [-2.55, 2.98, 36.3], [-4.04, 4.47, 36.3], [-4.04, 1.49, 36.3], [-5.57, 5.96, 34.29], [-2.52, 2.98, 34.29], [-5.49, -0.0, 32.35], [-0.99, 1.46, 32.2], [-0.98, 4.49, 32.21], [-2.51, 2.98, 32.24], [-4.05, 4.52, 32.31], [-4.04, 1.43, 32.3], [-2.75, 3.01, 30.4]], "largest_force_eV_per_A": 0.051}, "notes_on_the_results": {"warnings": ["In the slab of ScF₃, the elements' potentials have shifted from the bulk's by amounts that differ by 0.77 eV, and their mean places its edges.", "ScF₃'s bare levels, and so the dipole, are those of its partly filled plane, and may be far from a real surface's. So may the line-up, where the crystals hardly bond.", "CoO's d shells can be filled in several ways of nearly equal energy, and no lower one was sought, in the bulk or in a slab. Its gap and the work are less sure for that."]}, "run_times": ["structure search with the learned potential PET-MAD and D3 (128 atoms): 278 s on 16 vCPUs (AMD EPYC).", "r²SCAN+rVV10 potentials and edges of a bulk crystal in our DFT code, 2 runs (4 atoms): 6 to 25 s each on 16 vCPUs (AMD EPYC).", "HSE06 band edges of a bulk crystal in our DFT code, 2 runs (4 atoms): 5 to 16 s each on 16 vCPUs (AMD EPYC, Intel Xeon).", "r²SCAN+rVV10 relaxation of a slab in our DFT code (128 atoms): 1,235 s on 60 vCPUs (Intel Xeon).", "r²SCAN+rVV10 single point of a slab in our DFT code (128 atoms): 373 s on 60 vCPUs (Intel Xeon).", "r²SCAN+rVV10 relaxation of a slab in our DFT code, 2 runs (40 to 88 atoms): 54 to 845 s each on 16 vCPUs (Intel Xeon).", "r²SCAN+rVV10 single point of a slab in our DFT code, 2 runs (40 to 88 atoms): 32 to 493 s each on 16 vCPUs (Intel Xeon)."]}